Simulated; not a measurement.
{"property": "migration barrier, by several methods", "host": "LiF", "host_structure": "rock-salt", "defect": "vacancy of F", "charge": 1, "unpaired_electrons": 0, "definition": "One hop of an atom of F into the fully charged vacancy, over the shortest distance between two sites of that element (in r²SCAN's perfect crystal, 2.82 Å), counted from the lower of its two ends. It had one elastic band, and no other path or form was sought, so it needn't be the barrier to long-range diffusion. That charge needn't be the stable one.", "in_every_method": "The structures are r²SCAN's, in fixed supercells on the host's r²SCAN lattice, and the other methods' values are at those. A method shares the doubts of those that it builds on. There is no zero-point, thermal or spin–orbit term, and the two functionals have no added dispersion term. The supercells have no spin polarisation. A charged cell has a uniform background, and no correction, which would nearly cancel in a barrier.", "check_against_measurements": "The measured barriers were in cubic halides, LiH, MgO and SrTiO₃, and all but one were under 1 eV, so they say little of other oxides, nitrides or higher charges, whose errors may be several times as large.", "methods": [{"method": "r²SCAN", "program": "dft", "how": "Plane-wave PAW DFT at 520 eV, in 216 sites. The structures were relaxed with Γ alone, and the value is from single points with one mean-value k-point.", "known_error": "It missed 18 measured barriers of vacancies in simple salts and oxides by 0.10 eV on average (at worst 0.34 too low).", "barrier_eV": 0.84, "energies_of_the_band's_images_as_relaxed_eV": [0.0, 0.17, 0.63, 0.84, 0.63, 0.17, 0.0]}, {"method": "HSE06", "program": "dft", "how": "r²SCAN's value, plus the change from r²SCAN to HSE06 in self-consistent single points, in 64 sites at 520 eV with one mean-value k-point.", "known_error": "It missed 18 measured barriers of vacancies in simple salts and oxides by 0.12 eV on average (at worst 0.38 too low).", "barrier_eV": 0.8}, {"method": "RPA+ on r²SCAN's orbitals", "program": "dft", "how": "r²SCAN's value, plus the change from r²SCAN to exact exchange with random-phase correlation and a local short-range correction, evaluated once on r²SCAN's orbitals. That is for the whole cell of 64 sites at 500 eV, without the cores' correlation, at the one k-point (½, ½, 0).", "known_error": "It missed 18 measured barriers of vacancies in simple salts and oxides by 0.09 eV on average (at worst 0.33 too low). Another k-point moved its change by up to 0.24 eV in a test with a small gap, and by 0.03 or less in four others.", "barrier_eV": 0.85, "each_run_with_its_scf": ["2.1 minutes on 32 vCPUs, with 13 GiB", "2.1 minutes on 32 vCPUs, with 13 GiB"]}, {"method": "RPA+ on HSE06's orbitals", "program": "dft", "how": "HSE06's value, plus the change from HSE06 to exact exchange with random-phase correlation and a local short-range correction, evaluated once on HSE06's orbitals. That is for the whole cell of 64 sites at 500 eV, without the cores' correlation, at the one k-point (½, ½, 0).", "known_error": "It missed 18 measured barriers of vacancies in simple salts and oxides by 0.09 eV on average (at worst 0.34 too low). Other k-points moved its change by up to 0.05 eV in five hops in Si and Ge.", "barrier_eV": 0.84, "each_run_with_its_scf": ["2.9 minutes on 32 vCPUs, with 14 GiB", "3.1 minutes on 32 vCPUs, with 14 GiB"]}, {"method": "CCSD(T) embedded in RPA+", "program": "dft", "how": "The value in RPA+ on HSE06's orbitals, plus the change when coupled cluster with singles, doubles and perturbative triples replaces it for 56 electrons on and around 5 F and 8 Li, in the same cell and at the same k-point. It keeps about 8 to 11 virtual natural orbitals for each occupied one, with an MP2 correction for more. The rest of the crystal stays in RPA+.", "known_error": "It missed 18 measured barriers of vacancies in simple salts and oxides by 0.09 eV on average (at worst 0.34 too low). A larger region or more virtual orbitals moved it by up to 0.03 eV in five simple closed-shell hops.", "barrier_eV": 0.82, "each_run_with_its_scf_and_rpa": ["11.6 minutes on 32 vCPUs, with 33 GiB", "13.3 minutes on 32 vCPUs, with 32 GiB"]}], "warnings_in_those_runs": {"correlation_precision": "With these settings, the correlated method runs partly below double precision."}, "structures": {"about": "r²SCAN's places in the smaller cell, in Å, of the atoms near the change, at the minimum and then at the saddle, where like atoms are paired by nearness. A star marks CCSD(T)'s region.", "unit_cell_ang": [[3.989, 0.0, 0.0], [0.0, 3.989, 0.0], [0.0, 0.0, 3.989]], "supercell_ang": [[7.979, 0.0, 0.0], [0.0, 7.979, 0.0], [0.0, 0.0, 7.979]], "atoms": ["F* 0.00 0.00 0.00 → 0.95 -0.01 0.95", "Li* 1.95 0.00 -0.23 → 2.16 0.00 -0.25", "Li* -0.23 0.00 1.95 → -0.25 0.00 2.16", "Li* -0.05 2.00 -0.05 → 0.02 2.07 0.02", "Li* -0.05 -2.00 -0.05 → 0.02 -2.07 0.02", "Li* -2.04 0.00 -0.07 → -2.19 0.00 -0.05", "Li* -0.07 0.00 -2.04 → -0.05 0.00 -2.19", "Li* 1.95 -2.18 1.95 → 1.88 -2.07 1.88", "Li* 1.95 2.18 1.95 → 1.88 2.07 1.88", "F* 1.95 -1.95 0.00 → 2.00 -2.07 -0.10", "F* 0.00 -1.95 1.95 → -0.10 -2.07 2.00", "F* 1.95 1.95 0.00 → 2.00 2.07 -0.10", "F* 0.00 1.95 1.95 → -0.10 2.07 2.00", "F -2.04 0.00 1.95 → -2.05 0.00 1.93", "F 1.95 0.00 -2.04 → 1.93 0.00 -2.05", "F -2.04 1.98 -0.04 → -1.98 1.93 -0.03", "F -0.04 1.98 -2.04 → -0.03 1.93 -1.98", "F -2.04 -1.98 -0.04 → -1.98 -1.93 -0.03", "F -0.04 -1.98 -2.04 → -0.03 -1.93 -1.98", "F -2.04 0.00 -2.04 → -2.00 0.00 -2.00", "F 3.90 0.00 0.00 → 3.95 0.00 -0.03", "F 0.00 0.00 3.90 → -0.03 0.00 3.95", "Li 4.13 0.00 1.95 → 4.09 0.00 1.95", "Li 1.95 0.00 4.13 → 1.95 0.00 4.09"]}, "run_times": ["r²SCAN relaxation of the crystal, in the DFT code (8 atoms): 9 s on 16 vCPUs (AMD EPYC).", "r²SCAN relaxation, in the DFT code, 4 runs (63 to 215 atoms): 7 to 23 s each on 16 vCPUs (AMD EPYC).", "r²SCAN elastic band, in the DFT code, 2 runs (63 to 215 atoms): 21 to 51 s each on 32 vCPUs (AMD EPYC).", "r²SCAN single point, in the DFT code, 4 runs (63 to 215 atoms): 5 to 18 s each on 16 vCPUs (AMD EPYC).", "HSE06 single point, in the DFT code, 2 runs (63 atoms): 12 to 15 s each on 16 vCPUs (AMD EPYC).", "RPA+ single point on r²SCAN's orbitals, in the DFT code, 2 runs (63 atoms): 126 to 130 s each on 32 vCPUs (AMD EPYC).", "RPA+ single point on HSE06's orbitals, in the DFT code, 2 runs (63 atoms): 176 to 190 s each on 32 vCPUs (AMD EPYC).", "CCSD(T) within RPA+ single point on HSE06's orbitals, in the DFT code, 2 runs (63 atoms): 697 to 800 s each on 32 vCPUs (AMD EPYC)."]}